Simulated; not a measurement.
{"formula": "La2Rh3Cu7", "space_group": "P2/m", "property": "orbital make-up of the electronic states", "method": {"name": "r²SCAN, with Löwdin's projections of the states", "program": "our DFT code", "known_error": "In our tests on 61 crystals, our DFT code and VASP agreed within 0.05 eV on a centre and 1 point on a share nine times in ten, but another choice of orbitals often changes a share by 10 to 60% of itself, and typically moves a centre by 0.1 eV, or by 0.3 for an early metal's d and 0.7 for a metal's p."}, "notes": ["Our DFT code projects the states on free atoms' orbitals, made orthogonal by Löwdin's method, and our own script averages over energy, so counts and shares are approximate.", "A shell's centre is the mean energy of the middle 80% of its filled states, over all its element's atoms, and its marks are the means around their 10% and 90% points. Its count includes its share of the bonds, so a formally empty shell has one too.", "Energies are from the Fermi level, and states are counted down to −12 eV, or −17 for La 5d. A shell may have gaps between its marks, so its centre is a mean and needn't be a level. Weight in a distant band can pull a mark far out, and the centre too.", "Densities of states are of both spins, and are converged to about 5%, except beside narrow peaks and in dips. Those at the Fermi level are averaged over about 0.1 eV, so beside a steep edge they take in its tail.", "The rest of the states lies in shells that aren't named, such as most elements' outer s, or in no orbital, as between the atoms. Most metals' empty p shells aren't projected on, so their neighbours' counts and shares take in part of that weight.", "The d shell of La is wide enough to take in part of the neighbours' states, so its weight in the filled states and at the Fermi level can be too high.", "The f shell of La is empty in the free atom, so its count is mixed in from other states, and its weight in the filled states and at the Fermi level depends much on the projection."], "values": {"filled_shells": {"La 5d": {"electrons_per_atom": 2.2, "centre_eV": -2.92, "lower_mark_eV": -5.3, "upper_mark_eV": -0.8}, "La 4f": {"electrons_per_atom": 0.2, "centre_eV": -2.02, "lower_mark_eV": -4.1, "upper_mark_eV": -0.5}, "Rh 4d": {"electrons_per_atom": 8.5, "centre_eV": -2.15, "lower_mark_eV": -4.3, "upper_mark_eV": -0.7}, "Cu 3d": {"electrons_per_atom": 9.7, "centre_eV": -3.02, "lower_mark_eV": -4.2, "upper_mark_eV": -1.7}}, "states_at_the_fermi_level_per_eV_per_atom": 0.39, "mean_states_per_eV_per_atom_in_ranges_from_the_fermi_level": {"−1.5 to 0 eV": 0.99, "−0.3 to 0 eV": 0.48, "0 to 0.3 eV": 0.39, "0 to 1.5 eV": 0.45}, "shares_at_the_fermi_level_percent": {"Rh 4d": 36, "La 5d": 15, "Cu 3d": 15, "La 4f": 2, "the rest": 32}, "states_at_the_fermi_level_per_eV_per_atom_of_its_element": {"La 5d": 0.35, "La 4f": 0.044, "Rh 4d": 0.56, "Cu 3d": 0.097}}, "structure": {"cell": {"a": 5.088, "b": 4.03, "c": 9.281, "beta": 92.09}, "sites": [["La", "2m", 0.2414, 0, 0.2429], ["Rh", "1b", 0, 0.5, 0], ["Rh", "2n", 0.2585, 0.5, 0.7441], ["Cu", "1e", 0.5, 0.5, 0], ["Cu", "1f", 0, 0.5, 0.5], ["Cu", "1h", 0.5, 0.5, 0.5], ["Cu", "2m", 0.252, 0, 0.574], ["Cu", "2m", 0.2633, 0, 0.9166]], "relaxed_in": "r²SCAN", "starting_structure": "a guess, made by putting other elements into another crystal's structure, and relaxing or resizing it with learned potentials"}, "ground_state": {"method": "r²SCAN", "program": "our DFT code", "energy_above_hull_meV_per_atom": 2, "magnetic_order": "none"}, "notes_on_the_results": {"notes": ["Within 1.5 eV of the Fermi level the density of states, per eV and atom and averaged over about 0.1 eV, is highest (1.84) at the lower end of that range. Within 1.5 eV of the Fermi level it is lowest (0.38) at +0.35 eV."]}, "run_times": {"this_property": ["Our DFT code, r²SCAN single point with density of states (12 atoms, 252 k-points, 1,456-point k-mesh for the density of states): 64 s on 16 vCPUs (AMD EPYC)."]}}